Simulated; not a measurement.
{"material": "amorphous Si₈₆Al₇Y₇ oxynitride with 14% N", "family": "silicate, aluminate and oxynitride glasses", "design": {"Al": 7, "Mg": 0, "Sr": 0, "La": 0, "Y": 7, "Sc": 0, "Ta": 0, "Ti": 0, "nitrogen": 14}, "nominal_atomic_percent": {"Si": 30.67, "Al": 2.5, "Y": 2.5, "O": 55.33, "N": 9.01}, "method": "One small cell of this glass, which a learned potential quenched from the melt. r²SCAN in the DFT code relaxed the atoms without spin, in a cell whose volume the potential had set, and HSE06 was run on the result. A gap lies between a cell's highest filled and lowest empty levels at Γ, so tail and defect states count. The formation energy is from the elements' crystals and O₂ and N₂ molecules, with no correction. The quench is many orders of magnitude faster than any real melt's, and the glass has no hydrogen or pores, so a deposited film may be denser or lighter. This composition may crystallise, unmix or lose nitrogen when it is really melted.", "check_against_measurements": "None of these values has been checked against measurements.", "atoms_in_the_cell": {"Al": 2, "N": 6, "O": 43, "Si": 23, "Y": 2}, "shows_crystalline_order": false, "formation_energy_ev_per_atom": -2.73, "r2scan_gap_ev": 4.468, "hse06_gap_ev": 5.416, "relaxation": {"converged": true, "steps": 8, "energy_change_ev": -0.066, "largest_force_left_ev_per_angstrom": 0.057}, "structure_from_the_learned_potential": {"cubic_cell_side_angstrom": 10.18, "positions_angstrom": {"Al": [[1.223, 9.73, 9.557], [2.586, 0.953, 6.539]], "N": [[3.832, 9.982, 5.791], [8.515, 3.78, 7.873], [1.061, 10.048, 1.228], [2.943, 5.408, 7.124], [9.782, 6.861, 0.556], [0.904, 2.39, 10.087]], "O": [[6.627, 5.155, 9.392], [5.279, 1.885, 2.301], [5.685, 6.996, 1.177], [3.049, 3.462, 8.9], [9.331, 5.321, 5.609], [9.886, 6.201, 7.973], [9.331, 6.408, 3.185], [7.115, 5.75, 4.367], [6.289, 4.666, 6.667], [2.832, 7.631, 5.166], [0.195, 9.563, 3.855], [4.339, 7.782, 7.306], [1.662, 5.627, 9.541], [0.848, 0.773, 6.174], [7.171, 8.864, 2.067], [8.693, 3.853, 3.47], [1.149, 8.179, 8.894], [7.612, 0.814, 7.794], [5.505, 3.744, 4.16], [2.161, 0.795, 8.458], [4.18, 5.699, 9.693], [4.689, 6.014, 5.219], [9.183, 1.721, 1.896], [7.889, 8.489, 8.489], [3.664, 1.504, 0.296], [6.326, 0.984, 0.038], [0.744, 3.836, 7.015], [8.957, 9.493, 6.129], [3.307, 3.611, 2.674], [2.92, 2.632, 6.286], [5.996, 2.787, 8.368], [9.082, 1.51, 4.586], [6.407, 9.103, 6.354], [0.919, 2.708, 3.329], [4.76, 9.532, 1.301], [4.904, 8.349, 3.576], [9.635, 0.315, 9.642], [1.369, 7.66, 2.459], [1.178, 5.094, 2.234], [5.037, 0.216, 8.126], [2.0, 4.612, 4.745], [2.704, 9.706, 3.39], [5.514, 4.405, 1.511]], "Si": [[8.646, 5.34, 4.155], [9.893, 0.195, 5.144], [2.475, 2.125, 9.573], [2.228, 4.071, 6.26], [9.58, 4.859, 7.14], [4.89, 9.287, 6.914], [0.117, 1.234, 0.811], [2.983, 5.088, 8.828], [4.989, 0.922, 1.024], [6.885, 4.148, 8.099], [7.751, 9.402, 7.196], [9.486, 2.468, 3.325], [0.501, 6.727, 9.302], [0.323, 6.478, 2.046], [3.618, 8.908, 4.452], [1.324, 9.254, 2.697], [4.915, 3.431, 2.676], [5.64, 8.393, 2.103], [1.87, 4.04, 3.229], [6.221, 1.227, 8.611], [5.534, 5.57, 0.372], [3.658, 6.706, 6.245], [5.908, 4.999, 5.133]], "Y": [[9.818, 1.973, 8.016], [8.379, 8.622, 0.364]]}}, "structure_relaxed_by_dft": {"cubic_cell_side_angstrom": 10.18, "positions_angstrom": {"Al": [[1.237, 9.718, 9.541], [2.603, 0.96, 6.509]], "N": [[3.851, 9.978, 5.778], [8.519, 3.813, 7.892], [1.053, 10.02, 1.224], [2.952, 5.41, 7.118], [9.807, 6.886, 0.551], [0.928, 2.411, 10.123]], "O": [[6.618, 5.174, 9.398], [5.272, 1.871, 2.308], [5.656, 6.982, 1.19], [3.073, 3.45, 8.884], [9.318, 5.3, 5.603], [9.883, 6.228, 7.961], [9.318, 6.411, 3.177], [7.099, 5.735, 4.362], [6.282, 4.643, 6.673], [2.83, 7.627, 5.174], [0.161, 9.58, 3.828], [4.387, 7.78, 7.279], [1.641, 5.597, 9.526], [0.868, 0.791, 6.139], [7.148, 8.851, 2.072], [8.694, 3.855, 3.45], [1.174, 8.17, 8.877], [7.62, 0.817, 7.819], [5.482, 3.733, 4.163], [2.158, 0.825, 8.446], [4.16, 5.703, 9.692], [4.695, 6.01, 5.211], [9.192, 1.69, 1.905], [7.916, 8.491, 8.493], [3.664, 1.494, 0.3], [6.311, 0.951, 0.046], [0.744, 3.857, 7.015], [8.989, 9.518, 6.156], [3.297, 3.589, 2.661], [2.922, 2.645, 6.268], [6.013, 2.79, 8.416], [9.084, 1.528, 4.597], [6.438, 9.109, 6.348], [0.913, 2.703, 3.327], [4.724, 9.521, 1.325], [4.89, 8.328, 3.583], [9.652, 0.358, 9.641], [1.358, 7.647, 2.497], [1.168, 5.089, 2.225], [5.051, 0.219, 8.108], [1.992, 4.616, 4.733], [2.68, 9.708, 3.407], [5.487, 4.389, 1.502]], "Si": [[8.635, 5.336, 4.145], [9.894, 0.21, 5.137], [2.482, 2.131, 9.584], [2.225, 4.084, 6.247], [9.582, 4.883, 7.138], [4.92, 9.293, 6.891], [0.138, 1.234, 0.823], [2.977, 5.076, 8.82], [4.984, 0.904, 1.037], [6.878, 4.154, 8.117], [7.771, 9.404, 7.21], [9.483, 2.464, 3.324], [0.509, 6.73, 9.293], [0.316, 6.474, 2.045], [3.602, 8.899, 4.447], [1.31, 9.241, 2.703], [4.906, 3.419, 2.674], [5.626, 8.38, 2.111], [1.86, 4.032, 3.219], [6.228, 1.222, 8.627], [5.511, 5.568, 0.378], [3.672, 6.71, 6.241], [5.901, 4.98, 5.135]], "Y": [[9.822, 2.011, 8.033], [8.4, 8.661, 0.381]]}}, "run_times": ["a learned potential's quench at 7 K/ps in LAMMPS, 4 melts to a run, 4 runs (398 to 401 atoms): 3,065 to 5,656 s each on 4 vCPUs (AMD EPYC, Intel Xeon).", "a learned potential's quench of 6 small cells in LAMMPS (81 atoms): 298 s on 4 vCPUs (AMD EPYC).", "r²SCAN relaxation, 6 runs (76 to 84 atoms): 18 to 97 s each on 16 vCPUs (AMD EPYC, Intel Xeon).", "r²SCAN single point, 6 runs (76 to 84 atoms): 6 to 13 s each on 16 vCPUs (AMD EPYC, Intel Xeon).", "HSE06 single point, 6 runs (76 to 84 atoms): 11 to 29 s each on 16 vCPUs (AMD EPYC, Intel Xeon)."]}